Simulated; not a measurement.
{"formula": "Ra3In4O9", "space_group": "R-3m", "property": "band gap", "method": {"name": "HSE06, without phonons or spin–orbit coupling, but for the values that name the coupling", "program": "dft", "known_error": "In our tests on 31 oxides and halides of Zn, Cd, Ga, In, Ge, Sn or Sb, HSE06's gap was nearly always narrower than the measured one, by 0.55 eV on average."}, "notes": ["The change that spin–orbit coupling makes to the gap is from HSE06 made self-consistent with it.", "The remaining notes are on the crystal's structure and ground state.", "Nearly all the compounds of Ra from which the hull is built are copies of like elements' compounds, so a missing competing phase is likelier than usual."], "values": {"band_gap_eV": 2.77, "gap_type": "direct", "valence_top_at": "Γ", "conduction_bottom_at": "Γ", "least_direct_gap_eV": 2.77, "band_gap_with_spin_orbit_eV": 2.74, "least_direct_gap_with_spin_orbit_eV": 2.74}, "structure": {"cell": {"a": 5.971, "c": 24.62}, "sites": [["Ra", "3a", 0, 0, 0], ["Ra", "6c", 0, 0, 0.4217], ["In", "6c", 0, 0, 0.1595], ["In", "6c", 0, 0, 0.2822], ["O", "9e", 0.5, 0, 0], ["O", "18h", 0.1599, 0.8401, 0.777]], "relaxed_in": "r²SCAN", "starting_structure": "a guess, made by putting other elements into another crystal's structure, with its cell estimated from like compounds, by learned potentials and a fit to DFT's volumes"}, "ground_state": {"method": "r²SCAN", "program": "dft", "energy_above_hull_meV_per_atom": 0, "band_gap_eV": 1.98, "band_gap_with_spin_orbit_eV": 1.96, "magnetic_order": "none"}, "notes_on_the_results": {"notes": ["The remaining notes are on the crystal's structure and ground state.", "The crystal's relaxation began in space group R32 with 16 atoms in the primitive cell, and ended within 0.03 Å of the higher symmetry of space group R-3m."]}, "run_times": {"this_property": ["HSE06 single point with band energies (16 atoms, 49 k-points, bands at 3 k-points): 27 s on 32 vCPUs (Intel Xeon).", "HSE06 single point with band energies (16 atoms, 16 k-points, bands at 1 k-point): 15 s on 16 vCPUs (Intel Xeon).", "HSE06+SOC single point with band energies (16 atoms, 16 k-points, bands at 1 k-point): 4.9 min on 32 vCPUs (Intel Xeon).", "Together these used 2.9 vCPU-hours."]}}